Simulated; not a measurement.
{"formula": "Sm2GaSbO7", "space_group": "Imma", "property": "band gap", "method": {"name": "HSE06, without phonons or spin–orbit coupling, but for the values that name the coupling", "program": "our DFT code", "known_error": "In our tests on crystals other than halides to which it gave 4 to 6 eV, HSE06 missed 14 measured band gaps by 0.4 eV on average, nearly always too narrow, and 28 edges of absorption by as much, either way."}, "notes": ["Real 4f levels can lie within the gap, and absorb light below it.", "The remaining notes are on the crystal's structure and ground state.", "Sm is calculated as trivalent, with its 4f electrons held in the core, so their moment and levels are left out. Its PAW file is pslibrary's, regenerated with an added f projector that was set by agreement with VASP.", "Sm's empty 4f level may really lie below the conduction band, and narrow the gap.", "The ground state's values with spin–orbit coupling are our DFT code's without it, plus the changes that VASP finds in r²SCAN, since our DFT code can't add it with our PAW files that hold 4f electrons in the core."], "caution": "Some of these results are doubtful; see the notes after them.", "structure": {"cell": {"a": 7.248, "b": 7.368, "c": 10.318}, "sites": [["Sm", "4a", 0, 0, 0], ["Sm", "4c", 0.25, 0.25, 0.25], ["Ga", "4d", 0.25, 0.25, 0.75], ["Sb", "4b", 0, 0, 0.5], ["O", "4e", 0, 0.25, 0.1255], ["O", "4e", 0, 0.25, 0.422], ["O", "4e", 0, 0.25, 0.83], ["O", "16j", 0.2016, 0.0414, 0.6252]], "relaxed_in": "r²SCAN", "starting_structure": "a guess, made by putting other elements into another crystal's structure, and relaxing or resizing it with learned potentials"}, "values": {"band_gap_eV": 4.17, "gap_type": "direct", "valence_top_at": "Γ", "conduction_bottom_at": "Γ", "least_direct_gap_eV": 4.17, "band_gap_with_spin_orbit_eV": 4.17, "least_direct_gap_with_spin_orbit_eV": 4.17}, "ground_state": {"method": "r²SCAN", "program": "our DFT code", "energy_above_hull_meV_per_atom": 5, "band_gap_eV": 3.18, "band_gap_with_spin_orbit_eV": 3.18, "magnetic_order_without_4f_moments": "none"}, "notes_on_the_results": {"notes": ["Spin–orbit coupling doesn't change the gap in VASP's r²SCAN on this structure, and so is taken not to change HSE06's. That is only an estimate. The least direct gap with it is estimated in the same way. The coupling can't be added in our DFT code, since our PAW files with 4f electrons in the core are only scalar-relativistic."]}, "run_times": {"this_property": ["Our DFT code, HSE06 single point with band energies (22 atoms, 3×3×3 k-mesh, bands at 6 k-points): 2.4 min on 16 vCPUs (Intel Xeon)."]}}